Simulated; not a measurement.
{"series": "Wet etching by water, with 3 further water molecules: Si–OH, with H or SiH₃ on the centre", "what_changes": "the number of SiH₃ groups on the centre", "about": "These values are gathered from the members' own records, and the series may have further members that aren't given here. A pair of members is compared in the methods that have both. The methods disagree on it if two put it in opposite orders, each by more than any stated margin, and it's otherwise too close to tell if one is within that margin. Signs are counted likewise. A percentage is null where the mean size is within the margin. Agreement between methods doesn't show that they're right.", "quantities": [{"quantity": "the free-energy barrier at 25 °C, in kJ/mol, as the largest rise from the separate reactants, their complex or an intermediate", "methods_and_checks": ["Each cluster is a free molecule, whose name gives the bond that breaks after a dash, or as atoms 1 and 2 of its SMILES, and one step's rate isn't a film's etch rate. The functionals' values are def2-TZVPD single points by PySCF 2.15.1, in SMD water unless another continuum is named, on B3LYP-D4's structures, which a learned potential proposed, and with B3LYP-D4's vibrations. Any CCSD(T) is Psi4 1.11's DLPNO, with MP2's correction to the basis limit and ωB97M-V's solvation. The separate reactants are the cluster alone, and the etchant with its waters, each at 1 mol/L but for water, which is pure. Every method's barrier is along the path whose top is the lowest found by ωB97M-V, though it may start from a minimum beside that path, and every method's highest free energy is on that same path, which needn't be the lowest by the other methods. These calculations missed their check against measurements. ωB97M-V's barriers are 13 kJ/mol (17%) off on average for molecules in water, and order 49 of 53 clearly different pairs rightly, but its differences are about as far off as the measured ones are large. Against films' etch rates it's 27 kJ/mol (30%) off for Si, Ge and their compounds, and 44 (54%) too low for metals' oxides. It orders only 24 of 35 clear pairs of films rightly, and wrongly makes nitride faster than silica in dilute HF, and Ge slower than Si in H₂O₂."], "members": [{"member": "SiH₃–OH", "note": "Associative.", "ωB97M-V": 94.6, "PBE0-D3(BJ)": 85.6, "r²SCAN-D4": 79.4, "LC-ωPBE-D3(BJ)": 90.5, "CCSD(T)": 108.4, "ωB97M-V in C-PCM": 101.2}, {"member": "SiH₂(SiH₃)–OH", "note": "Associative.", "ωB97M-V": 95.7, "PBE0-D3(BJ)": 88.3, "r²SCAN-D4": 81.9, "LC-ωPBE-D3(BJ)": 92.8, "CCSD(T)": 111.7, "ωB97M-V in C-PCM": 103.7}, {"member": "SiH(SiH₃)₂–OH", "note": "Associative.", "ωB97M-V": 95.8, "PBE0-D3(BJ)": 89.3, "r²SCAN-D4": 82.2, "LC-ωPBE-D3(BJ)": 97.4, "CCSD(T)": 106.8, "ωB97M-V in C-PCM": 100.3}, {"member": "Si(SiH₃)₃–OH", "note": "Associative.", "ωB97M-V": 100.8, "LC-ωPBE-D3(BJ)": 103.4, "CCSD(T)": 115.7, "ωB97M-V in C-PCM": 107.9}]}, {"quantity": "the path's highest free energy above the separate reactants at 25 °C, in kJ/mol", "methods_and_checks": ["Each cluster is a free molecule, whose name gives the bond that breaks after a dash, or as atoms 1 and 2 of its SMILES, and one step's rate isn't a film's etch rate. The functionals' values are def2-TZVPD single points by PySCF 2.15.1, in SMD water unless another continuum is named, on B3LYP-D4's structures, which a learned potential proposed, and with B3LYP-D4's vibrations. Any CCSD(T) is Psi4 1.11's DLPNO, with MP2's correction to the basis limit and ωB97M-V's solvation. The separate reactants are the cluster alone, and the etchant with its waters, each at 1 mol/L but for water, which is pure. Every method's barrier is along the path whose top is the lowest found by ωB97M-V, though it may start from a minimum beside that path, and every method's highest free energy is on that same path, which needn't be the lowest by the other methods. These calculations missed their check against measurements. ωB97M-V's barriers are 13 kJ/mol (17%) off on average for molecules in water, and order 49 of 53 clearly different pairs rightly, but its differences are about as far off as the measured ones are large. Against films' etch rates it's 27 kJ/mol (30%) off for Si, Ge and their compounds, and 44 (54%) too low for metals' oxides. It orders only 24 of 35 clear pairs of films rightly, and wrongly makes nitride faster than silica in dilute HF, and Ge slower than Si in H₂O₂."], "members": [{"member": "SiH₃–OH", "ωB97M-V": 94.6, "PBE0-D3(BJ)": 85.6, "r²SCAN-D4": 79.4, "LC-ωPBE-D3(BJ)": 90.5, "CCSD(T)": 108.4, "ωB97M-V in C-PCM": 101.2}, {"member": "SiH₂(SiH₃)–OH", "ωB97M-V": 95.7, "PBE0-D3(BJ)": 88.3, "r²SCAN-D4": 81.9, "LC-ωPBE-D3(BJ)": 92.8, "CCSD(T)": 111.7, "ωB97M-V in C-PCM": 103.7}, {"member": "SiH(SiH₃)₂–OH", "ωB97M-V": 95.8, "PBE0-D3(BJ)": 89.3, "r²SCAN-D4": 82.2, "LC-ωPBE-D3(BJ)": 97.4, "CCSD(T)": 106.8, "ωB97M-V in C-PCM": 100.3}, {"member": "Si(SiH₃)₃–OH", "ωB97M-V": 100.8, "LC-ωPBE-D3(BJ)": 103.4, "CCSD(T)": 115.7, "ωB97M-V in C-PCM": 107.9}]}]}